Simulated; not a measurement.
{"formula": "Na7O2At3", "space_group": "I4/mmm", "property": "Bader charges", "method": {"name": "r²SCAN, with Bader's analysis of the density", "program": "our DFT code", "known_error": "In our tests on over 100 crystals, our DFT code's and VASP's mean charges of an element differed by 0.01 e in the median, and by about 0.3 e at most, in perchlorates, where our DFT code's match a calculation with all the electrons."}, "notes": ["A Bader charge is not an oxidation state: in a salt it's usually smaller, and in an alloy it also counts how the atoms share the space.", "Our own script averages the atoms' charges, and gives any maximum of the density on a bond between two like atoms of a non-metal or metalloid to those atoms.", "The values leave out spin–orbit coupling.", "The remaining notes are on the crystal's structure and ground state.", "Nearly all the compounds of At from which the hull is built are copies of like elements' compounds, so a missing competing phase is likelier than usual.", "Spin–orbit coupling, left out unless a result names it, is strong in At. In our r²SCAN tests it raised four astatides' formation energies by 0.2 eV per At atom, lowered KAtF₄'s by as much, and narrowed the astatides' gaps by up to 0.9 eV.", "The gap in r²SCAN is typically 20 to 30% too narrow, by our tests.", "With spin–orbit coupling a gap in r²SCAN is usually too narrow, so it needn't be nearer the real one than the gap without."], "values": {"mean_charges_e": {"Na": 0.84, "O": -1.62, "At": -0.88}, "mean_basin_volumes_Å3": {"Na": 9.7, "O": 23.1, "At": 58.1}}, "structure": {"cell": {"a": 4.719, "c": 25.92}, "sites": [["Na", "2a", 0, 0, 0], ["Na", "4e", 0, 0, 0.178], ["Na", "8g", 0, 0.5, 0.0921], ["O", "4e", 0, 0, 0.0907], ["At", "2b", 0, 0, 0.5], ["At", "4e", 0, 0, 0.3111]], "relaxed_in": "r²SCAN", "starting_structure": "a guess, made by putting other elements into another crystal's structure, with its cell estimated from like compounds, by learned potentials and a fit to DFT's volumes"}, "ground_state": {"method": "r²SCAN", "program": "our DFT code", "energy_above_hull_meV_per_atom": 4, "magnetic_order": "none"}, "run_times": {"this_property": ["Our DFT code, r²SCAN single point with Bader charges (12 atoms, 128 k-points): 30 s on 4 vCPUs (Intel Xeon)."]}}